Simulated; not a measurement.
{"reaction": "PtCl2(CO) + CH3CH2I → Pt(C2H5)Cl2I(CO)", "what": "Oxidative addition in the gas: the metal inserts into the C–I bond of CH3CH2I.", "about": "One reaction of two uncharged molecules in the gas. The first is a precursor for atomic layer or chemical vapour deposition, a fragment of one or the product of its earlier exchanges, and the other a co-reactant, etchant, by-product or radical that it may meet. Such reactions run where doses overlap, and are only analogues of those on a surface. The reaction was listed by rule, so the same pair may react faster in another way, and its molecules may never have been made. Each is taken as a monomer, though some, such as BH3 and many of Al's, dimerise. Formulas show which atoms are joined, and no multiple bonds.", "method": {"program": "PySCF 2.15.1, in Gaussian basis sets with density fitting. Elements beyond Kr have scalar-relativistic core potentials, and lighter ones no relativity.", "search": "The learned potential OrbMol-v2 searched each molecule's shapes, conformers and spins. It sought the path from random guesses with the bonds half made, and by drawing the free molecules together, and followed each saddle down on both sides. Isomers of one complex are taken to interconvert freely.", "structures": "The lowest few forms of each molecule and the lowest path's saddles were relaxed in ωB97X-D3(BJ), in def2-TZVP with def2-SVP on C and H. So were that path's intermediates, and the reactants' complex and the deepest one where the potential binds them by over 34 kJ/mol, in one whole spin. That functional also gave the harmonic vibrations (by finite differences), the dipoles, the Mayer bond orders and the Hirshfeld charges, whose free atoms are spherical, spin-restricted Hartree–Fock ones.", "energies": "Single points on those structures in def2-TZVPD, with no counterpoise correction. ωB97M-V is the main method, and each molecule has the spin that is lowest in it. Open shells are unrestricted, and so is a singlet saddle, pair's complex or molecule with a partly filled d shell, where ωB97X-D3(BJ) finds that lower. Those states were tested for stability only in that functional, from which the others start. The d⁰ molecules of Cr, Ru and Os were tested too, unless a doubt says otherwise, but are taken as open shells only where all four functionals prefer that by 8 kJ/mol or more, since exact exchange favours it. Other singlet molecules are restricted and untested. r²SCAN has no exact exchange, and usually puts barriers too low. Spin–orbit coupling is left out, but for the levels of free O, OH and halogen atoms, which are from separate first-order PBE0 runs in our DFT code.", "CCSD(T)": "On restricted Hartree–Fock orbitals with a frozen core, in def2-TZVPP, plus MP2's change on going to def2-QZVPP. It isn't extrapolated to a complete basis. Transition metals' outer s and p shells, and the d shells of Ga to Br and In to I, are correlated in these valence bases with no counterpoise correction, which overbinds their saddles and complexes (by up to 26 kJ/mol, or 39%, in a few tests in MP2).", "thermal_terms": "Ideal gases at 1 bar, of rigid rotors with unscaled harmonic vibrations, each in one conformer. The entropy of modes under about 100 cm⁻¹ is damped by Grimme's formula. All the methods share these terms.", "rates": "Transition-state theory from the free reactants over each saddle, with Eckart's tunnelling. That is in series with their meeting, as hard spheres 5 Å across, and with the products' parting, by detailed balance with such a meeting (or for a single product, with its falling apart at kT/h). They're forward rates, in the limit of high pressure, with any complex in a steady state. An error of 10 kJ/mol changes one eightfold at 300 °C. The shared entropies' error can be tenfold too, and isn't in the spread."}, "known_errors": ["Against measurements on small molecules, ωB97M-V missed three of our five marks. Its reaction enthalpies are off by 7 kJ/mol on average (8%) in 27 cases with no transition metal, which passed, and by 20 (24%) in 14 with one, which missed. Its 16 rates of abstraction are off threefold on average, which passed. Its 12 other rates are off twentyfold, and their changes between like cases by 106%, which missed. The worst are its only two of transition metals: Ti(NMe2)4 with NH3 is ten million times too slow, for no known reason, and Fe(CO)4 with H2, which changes spin, 20,000 times too fast. Its 20 activation energies are off by 7 kJ/mol (42%), which missed. In that order CCSD(T), which lacks that Ti case, is off by 6%, 16%, elevenfold, eightfold and 21%. Four more cases have no calculated rate. Nearly all the rates are of silanes and germanes, and none is of Mo, W, Ru, Rh or Ir, nor of an exchange between centres, a silylation, an addition to an oxo or a transfer of O.", "In 47 random cases with a rate, most of them small, a separate search from other random starts gave one over ten times higher in 1 (2%), by 300,000 times, and over ten times lower in 2.", "DFT refines only the potential's lowest saddle for a stage, unless that fails. "], "molecules": {"PtCl2(CO)": {"spin": "singlet", "charges_e": ["Pt +0.41"], "dipole_D": 1.05, "symmetry_number": 2}, "CH3CH2I": {"spin": "singlet", "reacting_bonds": ["C–I 2.13 Å, order 1.03"], "charges_e": ["C -0.08"], "dipole_D": 1.91, "symmetry_number": 1}, "Pt(C2H5)Cl2I(CO)": {"spin": "singlet", "reacting_bonds": ["Pt–C 2.09 Å, order 0.82", "Pt–I 2.58 Å, order 0.80"], "charges_e": ["Pt +0.46"], "dipole_D": 5.0, "symmetry_number": 1}}, "the_parted_bond_in_the_product": "C–I 3.42 Å, order 0.06", "reaction_enthalpy_at_298_K_kJ_mol": {"ωB97M-V": -66.3, "PW6B95-D3(BJ)": -71.6, "PBE0-D3(BJ)": -75.6, "r²SCAN-D4": -89.2, "CCSD(T)": -84.1, "range": "22.9 kJ/mol, 30% of their mean size", "signs": "agree"}, "of_which_zero_point_kJ_mol": 4.4, "reaction_entropy_at_298_K_J_mol_K": -174.5, "ωB97M-V_reaction_free_energy_at_1_bar_kJ_mol": {"100 °C": -0.7, "200 °C": 17.3, "300 °C": 35.0, "400 °C": 52.6}, "paths": [{"whole_spin": "singlet", "tries": 192, "path": "The lowest found. A lower one may exist.", "stages": [{"saddle_between": "the reactants' complex and the product, by descents in DFT", "imaginary_mode_cm-1": "271i", "enthalpy_over_the_free_reactants_at_298_K_kJ_mol": {"ωB97M-V": 3.5, "PW6B95-D3(BJ)": -3.0, "PBE0-D3(BJ)": -0.5, "r²SCAN-D4": -5.9, "CCSD(T)": -5.2, "range": "9.4 kJ/mol, of values near zero", "signs": "differ"}, "of_which_zero_point_kJ_mol": -0.7, "entropy_at_298_K_J_mol_K": -176.9, "parting": ["C–I 2.70 Å, order 0.49"], "forming": ["Pt–C 2.45 Å, order 0.42", "Pt–I 2.54 Å, order 0.70"], "other_bonds_between_the_two": ["C–I 4.46 Å, order 0.14"], "charge_on_the_first_reactants_atoms_e": -0.2, "structure_Å": "Pt 0.00 0.00 0.00; C -1.79 -0.10 0.70; O -2.84 -0.16 1.11; Cl -0.58 -1.60 -1.56; Cl 0.51 1.57 1.61; C 0.53 1.36 -3.11; H 0.01 0.42 -3.30; H 1.55 1.30 -3.51; H -0.02 2.16 -3.64; C 0.50 1.73 -1.66; H -0.50 1.93 -1.27; H 1.23 2.45 -1.28; I 2.41 0.02 -0.82"}], "lowest_complexes_found": [{"what": "the reactants' complex", "enthalpy_over_the_free_reactants_at_298_K_kJ_mol": {"ωB97M-V": -132.7, "PW6B95-D3(BJ)": -128.1, "PBE0-D3(BJ)": -129.5, "r²SCAN-D4": -119.2, "range": "13.5 kJ/mol, 11% of their mean size", "signs": "agree"}, "entropy_at_298_K_J_mol_K": -167.8, "parting": ["C–I 2.13 Å, order 1.00"], "forming": ["Pt–C 3.78 Å, order 0.00", "Pt–I 2.60 Å, order 0.56"], "charge_on_the_first_reactants_atoms_e": -0.29}]}], "rates": {"°C": [100, 200, 300, 400], "log10_rate_constant_cm3_per_molecule_and_s": {"ωB97M-V": [-16.2, -15.9, -15.7, -15.6], "PW6B95-D3(BJ)": [-15.3, -15.2, -15.2, -15.1], "PBE0-D3(BJ)": [-15.7, -15.5, -15.4, -15.3], "r²SCAN-D4": [-14.9, -14.9, -14.9, -14.8], "CCSD(T)": [-15.0, -15.0, -15.0, -14.9], "range": [1.3, 1.0, 0.8, 0.8]}, "ωB97M-V_log10_chance_per_collision": [-6.5, -6.3, -6.2, -6.0], "ωB97M-V_limited_at_300_°C_by": "a saddle", "ωB97M-V_tunnelling_factor_at_the_highest_saddle": [1.0, 1.0, 1.0, 1.0]}, "doubts": ["A single product has to lose its energy in collisions, so at a reactor's low pressure the rate can be far lower, or the product may fall apart in another way.", "Only side-on paths were sought, and none by attack on the carbon's back or by radicals.", "Some of these results are doubtful; see the notes after them."], "notes_on_the_results": {"doubts": ["At 100 °C and 1 bar a complex's free energy in ωB97M-V is 69 kJ/mol under both the free reactants' and the products'. So once collisions have cooled it the pair can be held there, and the products may come far more slowly than this rate, which counts only free reactants."]}, "run_times": ["search over shapes, conformers and spins, with the learned potential OrbMol-v2, 3 runs (5 to 13 atoms): 19 to 54 s each on 4 vCPUs (AMD EPYC, Intel Xeon).", "ωB97X-D3(BJ) relaxations and vibrations, and single points in four functionals, in PySCF (5 atoms): 673 s on 16 vCPUs (AMD EPYC).", "ωB97X-D3(BJ) relaxations and vibrations, and single points in four functionals, in PySCF (8 atoms): 100 s on 4 vCPUs (AMD EPYC).", "ωB97X-D3(BJ) relaxations and vibrations, and single points in four functionals, in PySCF (13 atoms): 2,057 s on 8 vCPUs (AMD EPYC).", "search for a reaction's path, with the learned potential OrbMol-v2, 2 runs (13 atoms): 307 to 479 s each on 16 vCPUs (AMD EPYC).", "ωB97X-D3(BJ) saddle search and vibrations, and single points in four functionals, in PySCF (13 atoms): 2,860 s on 8 vCPUs (AMD EPYC).", "ωB97X-D3(BJ) relaxation of a complex, its vibrations, and single points in four functionals, in PySCF (13 atoms): 1,401 s on 8 vCPUs (AMD EPYC).", "CCSD(T) in a triple-zeta basis, and MP2 in that and a quadruple-zeta one, in PySCF, 2 runs (13 atoms): 3,200 to 3,311 s each on 32 vCPUs (Intel Xeon).", "CCSD(T) in a triple-zeta basis, and MP2 in that and a quadruple-zeta one, in PySCF, 2 runs (5 to 8 atoms): 102 to 563 s each on 8 vCPUs (AMD EPYC)."]}